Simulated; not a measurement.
{"formula": "Y2FeIr3", "space_group": "R-3m", "property": "Bader charges", "method": {"name": "r²SCAN, with Bader's analysis of the density", "program": "our DFT code", "known_error": "In our tests on over 100 crystals, our DFT code's and VASP's mean charges of an element differed by 0.01 e in the median, and by about 0.3 e at most, in perchlorates, where our DFT code's match a calculation with all the electrons."}, "notes": ["A Bader charge is not an oxidation state: in a salt it's usually smaller, and in an alloy it also counts how the atoms share the space.", "Our own script averages the atoms' charges, and gives any maximum of the density on a bond between two like atoms of a non-metal or metalloid to those atoms.", "Electrons between the atoms, as in an electride, count as an atom's unless the density has a maximum there.", "The values leave out spin–orbit coupling.", "The remaining notes are on the crystal's structure and ground state.", "r²SCAN can give a metal moments that are too large, or that the real one lacks, and can choose the wrong order."], "caution": "The crystal's structure or ground state is in some doubt; see the notes after the results.", "values": {"mean_charges_e": {"Y": 1.67, "Fe": 0.36, "Ir": -1.23}, "mean_basin_volumes_Å3": {"Y": 14.0, "Fe": 12.2, "Ir": 21.6}}, "structure": {"cell": {"a": 5.479, "c": 12.118}, "sites": [["Y", "6c", 0, 0, 0.3732], ["Fe", "3a", 0, 0, 0], ["Ir", "9d", 0.5, 0, 0.5]], "relaxed_in": "r²SCAN", "starting_structure": "a guess, made by putting other elements into another crystal's structure, and relaxing or resizing it with learned potentials"}, "ground_state": {"method": "r²SCAN", "program": "our DFT code", "energy_above_hull_meV_per_atom": 0, "magnetic_order": "antiferromagnetic"}, "notes_on_the_results": {"notes": ["The remaining notes are on the crystal's structure and ground state.", "Learned potentials relaxed some other structures of this formula and put them higher, and DFT didn't calculate them, so one may still be lower."]}, "run_times": {"this_property": ["Our DFT code, r²SCAN single point with Bader charges (12 atoms, 500 k-points, spin-polarised): 38 s on 16 vCPUs (AMD EPYC)."]}}